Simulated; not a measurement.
{"material": "Pnma Sb₂S₃(100) on I-42d MgGeP₂(001)", "family": "junctions of semiconductors and insulators", "design": {"substrate": "MgGeP2", "film": "Sb2S3", "fit": 1}, "method": "One abrupt interface between two stoichiometric slabs in vacuum, at 0 K, with the film strained to the substrate. Indices are on the axes of each space group's standard setting. Each crystal was relaxed beforehand in r²SCAN+rVV10 in VASP. The learned potential PET-MAD ranked its faces and endings, and with D3 chose the arrangement, and but for magnetic metals and some other magnets set the film's thinning and inner displacements and each slab's far face, which DFT holds as they are. r²SCAN+rVV10 in our DFT code (PAW, 480 eV, dipole correction) relaxed up to 6 Å on each side of the interface, and the same atoms of each slab alone, for up to three pairs of endings. The values are those of the pair with the highest work of separation less the cost of its two cuts, which is the potential's less what the bare slabs gain in DFT. Band edges are those of the unstrained bulk crystals in HSE06, plus any spin–orbit shift from r²SCAN in VASP, lined up by the atoms' potentials in each slab's middle, and followed to the interface along any field there.", "check_against_measurements": {"summary": "The valence offsets were compared with published measurements on 103 pairs, whatever face was measured, and the conduction offsets on 40, many of them derived from measured gaps. They were 0.91 and 0.93 eV off (root mean square). Half of the valence offsets were within 0.38 eV, but 19 missed by over 1 eV, and the worst by 3.9 eV. Sorted afterwards, those with a face that is said to be made neutral by a partly filled plane, or with a warning of a field, did no better than predicting no change, and those with a gap of over 6 eV were about 1.2 eV off. The work and the dipole are unchecked. About a fifth of the library was added after this comparison: most of its magnets, ordered alloys and semimetals, every crystal of over 24 atoms, and those with Pr, Nd or a noble gas.", "properties": {"valence offset": {"bar": "missed, with a mean error in a change of 0.92 eV, against a bar of 0.35 and 1.76 for predicting no change", "least_change_taken_as_resolved": "0.95 eV"}, "conduction offset": {"bar": "missed, with a mean error in a change of 0.70 eV, against a bar of 0.35 and 1.42 for predicting no change", "least_change_taken_as_resolved": "0.95 eV"}}}, "known_limit": "Our DFT code often warns that a k-mesh, which is shifted off Γ, lacks the crystal's symmetry. For 107 bulk crystals with that warning, the HSE06 gaps were within 0.1 eV of VASP's. Its effect on the slabs is untested.", "warnings": ["Nothing tests how far the two crystals would react in time, or whether this interface could be grown. Other faces, endings or oxygen contents can give very different values."], "caution": "Some of these results are doubtful; see the notes after them.", "substrate": {"formula": "MgGeP2", "space_group": "I-42d", "lattice_lengths_A": [5.746, 5.746, 10.588], "face": "(001)", "cells_in_the_ending": 1, "outer_planes_before_relaxing": "P, MgGe at 1.3 Å, P₂ at 2.6 Å (the cut goes through a plane of P₂, and leaves it partly filled, with P)", "on_the_relaxed_bare_face": "each element's outermost atom lies at a depth of 0.0 Å for P, 0.9 Å for Mg and 1.3 Å for Ge", "hse06_gap_eV": 2.09, "r2scan_rvv10_gap_without_spin_orbit_coupling_eV": 1.67, "spin_orbit_coupling_included": true, "bare_ionisation_energy_eV": 5.69, "bare_electron_affinity_eV": 3.61}, "film": {"formula": "Sb2S3", "space_group": "Pnma", "lattice_lengths_A": [11.443, 3.839, 11.22], "face": "(100)", "cells_in_the_ending": 1, "outer_planes_before_relaxing": "S, SbS at 0.8 Å, SbS at 1.9 Å, SbS at 2.8 Å", "on_the_relaxed_bare_face": "each element's outermost atom lies at a depth of 0.0 Å for S and 0.7 Å for Sb", "note": "The lattice lengths are the unstrained crystal's, and the bare levels the strained film's.", "hse06_gap_eV": 1.78, "r2scan_rvv10_gap_without_spin_orbit_coupling_eV": 1.47, "spin_orbit_coupling_included": true, "bare_ionisation_energy_eV": 5.79, "bare_electron_affinity_eV": 4.0}, "fit": "3 cells of Sb₂S₃(100) on 4 of MgGeP₂(001), with [010] along [100], in 132.1 Å² and 232 atoms; the film is strained by +2.4% and −0.2% in the plane and −0.5% along its normal", "values": {"valence_offset_eV": -0.24, "conduction_offset_eV": -0.54, "work_of_separation_J_per_m2": 0.59, "shortest_distance_across_A": 2.1, "interface_dipole_eV": -0.15, "alignment": "staggered (type II), with the lower conduction edge in Sb₂S₃ and the higher valence edge in MgGeP₂"}, "standard_errors": {}, "definitions": {"valence_offset_eV": "The film's valence edge less the substrate's.", "conduction_offset_eV": "The film's conduction edge less the substrate's.", "work_of_separation_J_per_m2": "The energy to part the interface into two relaxed slabs, with the film still strained.", "shortest_distance_across_A": "The shortest distance between an atom of the substrate and one of the film.", "interface_dipole_eV": "How far joining raises the film's levels against the substrate's, from where a common vacuum level puts them."}, "search": ["the learned potential PET-MAD, with D3's dispersion, relaxed 32 placings, and has a work of separation of 0.58 J/m² for this one", "MgGeP₂ ends, before relaxing and in one cell of its face, in P, MgGe at 1.3 Å, P₂ at 2.6 Å (the cut goes through a plane of P₂, and leaves it partly filled, with P)", "Sb₂S₃ ends, before relaxing and in one cell of its face, in S, SbS at 0.8 Å, SbS at 1.9 Å, SbS at 2.8 Å"], "other_endings": [], "bonding": "shortest distance across 2.10 Å (S–P, the film's atom first); contacts within 1.17 times their covalent radii and 0.7 Å of both atoms' shortest: S–P 1.5 per nm² at 2.10–2.16 Å, S–Mg 3.0 per nm² at 2.45–2.76 Å, Sb–P 1.5 per nm² at 2.54–2.57 Å, Sb–Ge 0.8 per nm² at 2.76 Å", "structure": {"cell_A": [[11.491, 0.0, 0.0], [0.0, 11.491, 0.0], [0.0, 0.0, 56.0]], "symbols": "P Mg Ge P P Mg Ge P P Mg Ge P P Mg Ge P P Mg Ge P P Mg Ge P P Mg Ge P P Mg Ge P P Mg Ge P P Mg Ge P P Mg Ge P P Mg Ge P P Mg Ge P P Mg Ge P P Mg Ge P P Mg Ge P P Mg Ge P P Mg Ge P P Mg Ge P P Mg Ge P P Mg Ge P P Mg Ge P P Mg Ge P P Mg Ge P P Mg Ge P P Mg Ge P P Mg Ge P P Mg Ge P S Sb S S Sb Sb S S Sb S S Sb S S Sb Sb S S Sb S S Sb S S Sb Sb S S Sb S S Sb S S Sb Sb S S Sb S S Sb S S Sb Sb S S Sb S S Sb S S Sb Sb S S Sb S S Sb S S Sb Sb S S Sb S S Sb S S Sb Sb S S Sb S S Sb S S Sb Sb S S Sb S S Sb S S Sb Sb S S Sb S S Sb S S Sb Sb S S Sb S S Sb S S Sb Sb S S Sb S", "substrate_atoms": 112, "positions_from_the_learned_potential_A": [[1.78, 5.03, 7.31], [2.58, 3.06, 8.6], [0.43, 11.16, 8.95], [1.27, 1.48, 10.09], [4.48, 4.21, 9.99], [2.94, 0.01, 11.34], [11.48, 2.87, 11.45], [4.31, 1.6, 12.75], [1.46, 4.16, 12.7], [0.0, 0.0, 14.05], [2.87, 2.87, 14.05], [4.14, 4.31, 15.37], [1.61, 1.44, 15.37], [0.0, 2.87, 16.7], [2.87, 0.0, 16.7], [1.44, 4.48, 18.02], [4.31, 1.26, 18.02], [2.87, 2.87, 19.34], [0.0, 0.0, 19.34], [1.18, 1.53, 20.67], [4.47, 4.32, 20.63], [2.84, 0.02, 21.82], [11.38, 2.92, 22.05], [4.36, 1.61, 23.12], [1.35, 4.21, 23.4], [0.14, 11.17, 24.9], [2.64, 2.52, 24.19], [2.23, 1.0, 25.81], [1.78, 10.77, 7.31], [2.58, 8.8, 8.6], [0.43, 5.41, 8.95], [1.27, 7.23, 10.09], [4.48, 9.96, 9.99], [2.94, 5.75, 11.34], [11.48, 8.61, 11.45], [4.31, 7.34, 12.75], [1.46, 9.91, 12.7], [0.0, 5.75, 14.05], [2.87, 8.62, 14.05], [4.14, 10.06, 15.37], [1.61, 7.18, 15.37], [0.0, 8.62, 16.7], [2.87, 5.75, 16.7], [1.44, 10.23, 18.02], [4.31, 7.01, 18.02], [2.87, 8.62, 19.34], [0.0, 5.75, 19.34], [1.31, 7.14, 20.64], [4.5, 10.03, 20.65], [2.91, 5.74, 22.02], [0.07, 8.59, 21.92], [4.26, 7.37, 23.38], [1.47, 9.95, 23.17], [0.55, 6.37, 24.81], [3.35, 9.26, 24.5], [1.46, 8.62, 25.71], [7.53, 5.03, 7.31], [8.33, 3.06, 8.6], [6.18, 11.16, 8.95], [7.01, 1.48, 10.09], [10.23, 4.21, 9.99], [8.69, 0.01, 11.34], [5.73, 2.87, 11.45], [10.05, 1.6, 12.75], [7.21, 4.16, 12.7], [5.75, 0.0, 14.05], [8.62, 2.87, 14.05], [9.88, 4.31, 15.37], [7.36, 1.44, 15.37], [5.75, 2.87, 16.7], [8.62, 0.0, 16.7], [7.18, 4.48, 18.02], [10.06, 1.26, 18.02], [8.62, 2.87, 19.34], [5.75, 0.0, 19.34], [7.09, 1.36, 20.72], [10.15, 4.36, 20.71], [8.66, 11.37, 22.19], [5.8, 2.91, 21.87], [10.12, 1.54, 23.57], [7.1, 4.16, 23.36], [5.18, 11.35, 24.77], [8.14, 2.37, 24.33], [7.2, 1.1, 25.93], [7.53, 10.77, 7.31], [8.33, 8.8, 8.6], [6.18, 5.41, 8.95], [7.01, 7.23, 10.09], [10.23, 9.96, 9.99], [8.69, 5.75, 11.34], [5.73, 8.61, 11.45], [10.05, 7.34, 12.75], [7.21, 9.91, 12.7], [5.75, 5.75, 14.05], [8.62, 8.62, 14.05], [9.88, 10.06, 15.37], [7.36, 7.18, 15.37], [5.75, 8.62, 16.7], [8.62, 5.75, 16.7], [7.18, 10.23, 18.02], [10.06, 7.01, 18.02], [8.62, 8.62, 19.34], [5.75, 5.75, 19.34], [7.03, 7.17, 20.69], [10.22, 10.04, 20.68], [8.63, 5.81, 22.12], [5.69, 8.54, 21.98], [10.17, 7.4, 23.37], [6.97, 9.81, 23.52], [5.84, 5.95, 24.87], [9.46, 9.18, 24.72], [7.36, 8.18, 24.97], [5.93, 10.94, 48.69], [4.01, 9.26, 48.03], [4.01, 2.35, 47.98], [5.93, 7.37, 46.93], [5.93, 1.22, 46.81], [4.01, 5.13, 46.05], [4.02, 10.12, 45.75], [5.93, 3.77, 45.04], [5.93, 8.38, 44.69], [4.01, 6.59, 44.03], [5.93, 0.9, 43.02], [4.01, 2.67, 42.38], [4.01, 9.58, 42.12], [5.93, 4.47, 41.31], [5.93, 10.85, 41.05], [4.02, 6.79, 40.37], [4.01, 1.69, 40.12], [5.93, 8.06, 39.29], [5.93, 3.49, 39.04], [4.02, 5.25, 38.39], [5.93, 11.0, 37.35], [4.02, 9.24, 36.7], [4.02, 2.31, 36.44], [5.93, 7.45, 35.6], [5.94, 1.05, 35.36], [4.01, 5.1, 34.68], [4.02, 10.2, 34.43], [5.93, 3.82, 33.61], [5.93, 8.41, 33.33], [4.01, 6.65, 32.69], [5.88, 1.13, 31.63], [4.0, 3.26, 30.88], [4.04, 9.65, 30.61], [5.91, 4.56, 29.99], [5.93, 11.06, 29.7], [3.88, 6.4, 28.32], [3.92, 1.76, 28.79], [6.41, 8.67, 26.83], [6.12, 3.02, 27.38], [3.86, 5.12, 26.24], [2.1, 10.94, 48.69], [0.18, 9.26, 48.03], [0.18, 2.35, 47.98], [2.1, 7.37, 46.93], [2.1, 1.22, 46.81], [0.18, 5.13, 46.05], [0.19, 10.12, 45.75], [2.1, 3.77, 45.04], [2.1, 8.38, 44.69], [0.18, 6.59, 44.03], [2.1, 0.9, 43.02], [0.18, 2.67, 42.38], [0.18, 9.58, 42.12], [2.1, 4.47, 41.31], [2.1, 10.85, 41.05], [0.19, 6.79, 40.37], [0.18, 1.69, 40.12], [2.1, 8.06, 39.29], [2.1, 3.49, 39.04], [0.19, 5.25, 38.39], [2.1, 11.0, 37.35], [0.18, 9.24, 36.7], [0.19, 2.31, 36.44], [2.1, 7.45, 35.6], [2.1, 1.05, 35.36], [0.18, 5.1, 34.68], [0.19, 10.2, 34.43], [2.1, 3.82, 33.61], [2.1, 8.41, 33.33], [0.18, 6.65, 32.69], [1.96, 0.86, 31.65], [0.12, 2.44, 31.17], [0.12, 9.46, 30.6], [2.4, 5.01, 29.74], [2.07, 10.86, 29.66], [0.0, 6.8, 28.97], [0.09, 1.86, 28.69], [2.02, 8.12, 27.81], [2.08, 2.97, 27.48], [0.14, 5.25, 26.96], [9.76, 10.94, 48.69], [7.84, 9.26, 48.03], [7.84, 2.35, 47.98], [9.76, 7.37, 46.93], [9.76, 1.22, 46.81], [7.84, 5.13, 46.05], [7.85, 10.12, 45.75], [9.76, 3.77, 45.04], [9.76, 8.38, 44.69], [7.84, 6.59, 44.03], [9.76, 0.9, 43.02], [7.84, 2.67, 42.38], [7.84, 9.58, 42.12], [9.76, 4.47, 41.31], [9.76, 10.85, 41.05], [7.85, 6.79, 40.37], [7.84, 1.69, 40.12], [9.76, 8.06, 39.29], [9.76, 3.49, 39.04], [7.85, 5.25, 38.39], [9.76, 11.0, 37.35], [7.85, 9.24, 36.7], [7.85, 2.31, 36.44], [9.76, 7.45, 35.6], [9.77, 1.05, 35.36], [7.84, 5.1, 34.68], [7.85, 10.2, 34.43], [9.76, 3.82, 33.61], [9.76, 8.41, 33.33], [7.85, 6.65, 32.69], [9.74, 0.87, 31.57], [7.6, 3.0, 31.1], [7.8, 9.6, 30.59], [9.54, 4.88, 29.66], [9.75, 10.77, 29.59], [7.7, 7.07, 28.39], [7.84, 1.92, 28.84], [9.8, 8.16, 27.66], [9.75, 3.65, 27.58], [7.68, 5.23, 26.63]], "relaxed_positions_A": [[1.78, 5.03, 7.31], [2.58, 3.06, 8.6], [0.43, 11.16, 8.95], [1.27, 1.48, 10.09], [4.48, 4.21, 9.99], [2.94, 0.01, 11.34], [11.48, 2.87, 11.45], [4.31, 1.6, 12.75], [1.46, 4.16, 12.7], [0.0, 0.0, 14.05], [2.87, 2.87, 14.05], [4.14, 4.31, 15.37], [1.61, 1.44, 15.37], [0.0, 2.87, 16.7], [2.87, 0.0, 16.7], [1.44, 4.48, 18.02], [4.31, 1.26, 18.02], [2.87, 2.87, 19.34], [0.0, 0.0, 19.34], [1.2, 1.53, 20.66], [4.5, 4.28, 20.65], [2.88, 0.09, 21.88], [11.39, 2.9, 22.05], [4.48, 1.56, 23.33], [1.39, 4.21, 23.35], [0.01, 11.24, 24.79], [2.67, 2.51, 24.19], [2.11, 1.0, 25.79], [1.78, 10.77, 7.31], [2.58, 8.8, 8.6], [0.43, 5.41, 8.95], [1.27, 7.23, 10.09], [4.48, 9.96, 9.99], [2.94, 5.75, 11.34], [11.48, 8.61, 11.45], [4.31, 7.34, 12.75], [1.46, 9.91, 12.7], [0.0, 5.75, 14.05], [2.87, 8.62, 14.05], [4.14, 10.06, 15.37], [1.61, 7.18, 15.37], [0.0, 8.62, 16.7], [2.87, 5.75, 16.7], [1.44, 10.23, 18.02], [4.31, 7.01, 18.02], [2.87, 8.62, 19.34], [0.0, 5.75, 19.34], [1.3, 7.15, 20.64], [4.48, 10.06, 20.64], [2.92, 5.73, 21.98], [0.06, 8.6, 21.94], [4.25, 7.4, 23.33], [1.44, 10.0, 23.12], [0.64, 6.39, 24.76], [3.31, 9.29, 24.45], [1.53, 8.58, 25.76], [7.53, 5.03, 7.31], [8.33, 3.06, 8.6], [6.18, 11.16, 8.95], [7.01, 1.48, 10.09], [10.23, 4.21, 9.99], [8.69, 0.01, 11.34], [5.73, 2.87, 11.45], [10.05, 1.6, 12.75], [7.21, 4.16, 12.7], [5.75, 0.0, 14.05], [8.62, 2.87, 14.05], [9.88, 4.31, 15.37], [7.36, 1.44, 15.37], [5.75, 2.87, 16.7], [8.62, 0.0, 16.7], [7.18, 4.48, 18.02], [10.06, 1.26, 18.02], [8.62, 2.87, 19.34], [5.75, 0.0, 19.34], [7.07, 1.39, 20.71], [10.16, 4.36, 20.71], [8.66, 11.42, 22.11], [5.82, 2.91, 21.96], [10.07, 1.53, 23.46], [7.12, 4.2, 23.4], [5.38, 11.06, 24.97], [8.43, 2.72, 24.63], [7.33, 1.07, 25.91], [7.53, 10.77, 7.31], [8.33, 8.8, 8.6], [6.18, 5.41, 8.95], [7.01, 7.23, 10.09], [10.23, 9.96, 9.99], [8.69, 5.75, 11.34], [5.73, 8.61, 11.45], [10.05, 7.34, 12.75], [7.21, 9.91, 12.7], [5.75, 5.75, 14.05], [8.62, 8.62, 14.05], [9.88, 10.06, 15.37], [7.36, 7.18, 15.37], [5.75, 8.62, 16.7], [8.62, 5.75, 16.7], [7.18, 10.23, 18.02], [10.06, 7.01, 18.02], [8.62, 8.62, 19.34], [5.75, 5.75, 19.34], [7.03, 7.16, 20.66], [10.22, 10.03, 20.66], [8.62, 5.82, 22.13], [5.68, 8.54, 21.92], [10.18, 7.39, 23.4], [7.04, 9.8, 23.38], [5.83, 6.01, 24.82], [9.43, 9.2, 24.7], [7.27, 8.32, 25.0], [5.91, 11.0, 48.8], [4.0, 9.31, 48.13], [3.99, 2.4, 48.09], [5.91, 7.43, 47.04], [5.91, 1.28, 46.92], [3.99, 5.19, 46.16], [4.0, 10.17, 45.86], [5.91, 3.82, 45.15], [5.91, 8.43, 44.8], [3.99, 6.64, 44.14], [5.91, 0.96, 43.13], [3.99, 2.72, 42.49], [3.99, 9.64, 42.22], [5.91, 4.52, 41.42], [5.91, 10.9, 41.15], [4.0, 6.85, 40.48], [3.99, 1.75, 40.23], [5.91, 8.12, 39.4], [5.91, 3.55, 39.15], [4.0, 5.31, 38.5], [5.91, 11.06, 37.46], [4.0, 9.3, 36.81], [4.0, 2.37, 36.55], [5.91, 7.5, 35.71], [5.92, 1.11, 35.47], [3.99, 5.16, 34.78], [4.0, 10.25, 34.53], [5.91, 3.88, 33.71], [5.91, 8.47, 33.44], [4.0, 6.7, 32.8], [5.84, 1.1, 31.78], [3.96, 3.34, 30.84], [4.05, 9.6, 30.75], [5.95, 4.57, 30.12], [5.94, 11.03, 29.83], [3.93, 6.38, 28.19], [3.96, 1.74, 28.78], [6.19, 9.03, 26.65], [6.11, 2.8, 27.38], [3.78, 5.15, 26.1], [2.08, 11.0, 48.8], [0.16, 9.31, 48.13], [0.16, 2.4, 48.09], [2.08, 7.43, 47.04], [2.08, 1.28, 46.92], [0.16, 5.19, 46.16], [0.17, 10.17, 45.86], [2.08, 3.82, 45.15], [2.08, 8.43, 44.8], [0.16, 6.64, 44.14], [2.08, 0.96, 43.13], [0.16, 2.72, 42.49], [0.16, 9.64, 42.22], [2.08, 4.52, 41.42], [2.08, 10.9, 41.15], [0.17, 6.85, 40.48], [0.16, 1.75, 40.23], [2.08, 8.12, 39.4], [2.08, 3.55, 39.15], [0.17, 5.31, 38.5], [2.08, 11.06, 37.46], [0.17, 9.3, 36.81], [0.17, 2.37, 36.55], [2.08, 7.5, 35.71], [2.09, 1.11, 35.47], [0.16, 5.16, 34.78], [0.17, 10.25, 34.53], [2.08, 3.88, 33.71], [2.08, 8.47, 33.44], [0.17, 6.7, 32.8], [1.99, 0.84, 31.69], [0.13, 2.35, 31.07], [0.15, 9.4, 30.64], [2.45, 5.04, 29.72], [2.1, 10.8, 29.72], [-0.12, 6.75, 28.95], [0.13, 1.65, 28.68], [2.13, 8.15, 27.79], [1.98, 2.89, 27.48], [0.01, 5.24, 26.83], [9.74, 11.0, 48.8], [7.83, 9.31, 48.13], [7.82, 2.4, 48.09], [9.74, 7.43, 47.04], [9.74, 1.28, 46.92], [7.82, 5.19, 46.16], [7.83, 10.17, 45.86], [9.74, 3.82, 45.15], [9.74, 8.43, 44.8], [7.82, 6.64, 44.14], [9.74, 0.96, 43.13], [7.82, 2.72, 42.49], [7.82, 9.64, 42.22], [9.74, 4.52, 41.42], [9.74, 10.9, 41.15], [7.83, 6.85, 40.48], [7.82, 1.75, 40.23], [9.74, 8.12, 39.4], [9.74, 3.55, 39.15], [7.83, 5.31, 38.5], [9.74, 11.06, 37.46], [7.83, 9.3, 36.81], [7.83, 2.37, 36.55], [9.74, 7.5, 35.71], [9.75, 1.11, 35.47], [7.82, 5.16, 34.78], [7.83, 10.25, 34.53], [9.74, 3.88, 33.71], [9.74, 8.47, 33.44], [7.83, 6.7, 32.8], [9.77, 0.82, 31.63], [7.52, 2.9, 31.2], [7.81, 9.58, 30.75], [9.36, 5.4, 29.85], [9.74, 10.72, 29.64], [7.8, 6.93, 28.74], [7.79, 1.85, 28.95], [9.73, 8.22, 27.77], [9.49, 3.76, 26.97], [7.63, 5.4, 26.7]], "largest_force_eV_per_A": 0.054}, "notes_on_the_results": {"warnings": ["MgGeP₂'s bare levels, and so the dipole, are those of its partly filled plane, and may be far from a real surface's. So may the line-up, where the crystals hardly bond.", "The joined cell has rearranged, moving an atom of P in MgGeP₂ by 1.5 Å and an atom of S in Sb₂S₃ by 1.7 Å, and another search could end elsewhere.", "The crystals have begun to react or mix, and the values include that. These atoms have lost at least half of their shortest bonds to their own crystal, and are bonded to the other: 1 S of Sb₂S₃ (from Sb to P).", "Alone, the slab of MgGeP₂ has rearranged, moving an atom of P by 1.7 Å, much as in the joined cell. Its bare levels are that slab's, and the work is measured against it."]}, "run_times": ["structure search with the learned potential PET-MAD and D3 (232 atoms): 475 s on 16 vCPUs (Intel Xeon).", "r²SCAN+rVV10 potentials and edges of a bulk crystal in our DFT code, 2 runs (8 to 20 atoms): 5 to 6 s each on 16 vCPUs (AMD EPYC).", "HSE06 band edges of a bulk crystal in our DFT code, 2 runs (8 to 20 atoms): 10 to 18 s each on 16 vCPUs (AMD EPYC).", "r²SCAN+rVV10 relaxation of a slab in our DFT code, 3 runs (112 to 232 atoms): 182 to 862 s each on 16 vCPUs (AMD EPYC, Intel Xeon).", "r²SCAN+rVV10 single point of a slab in our DFT code, 3 runs (112 to 232 atoms): 86 to 223 s each on 16 vCPUs (AMD EPYC, Intel Xeon)."]}